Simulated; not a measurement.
{"formula": "BaCaMgSb2", "space_group": "Cmc2_1", "property": "effective masses", "method": {"name": "r²SCAN+rVV10 without spin–orbit coupling or phonons, as the bare bands' conductivity masses, averaged over each edge's carriers at 300 K", "program": "The DFT code and BoltzTraP2 26.3.1", "known_error": "In our tests against HSE06 with spin–orbit coupling, r²SCAN's mean masses were 8% off for the electrons of 12 semiconductors and 13% off for the holes of nine, which were mostly too light."}, "notes": ["A carrier's mass is the harmonic mean over directions.", "The distance to the next band is the least at one k-point, among the states within 0.1 eV of the edge.", "Spin–orbit coupling on its heavy atoms can change the masses markedly.", "Coordinates of k are in the reciprocal axes of the conventional cell.", "The remaining notes are on the crystal's structure and ground state.", "Without spin–orbit coupling, a narrow gap in r²SCAN+rVV10 of a compound of Sb, Te, Hg or Tl can be too wide as well as too narrow."], "structure": {"cell": {"a": 4.768, "b": 18.712, "c": 7.408}, "sites": [["Ba", "4a", 0, 0.1978, 0], ["Ca", "4a", 0, 0.0208, 0.2875], ["Mg", "4a", 0, 0.4068, 0.117], ["Sb", "4a", 0, 0.1643, 0.5167], ["Sb", "4a", 0, 0.4425, 0.5036]], "relaxed_in": "r²SCAN+rVV10", "starting_structure": "a guess, made by putting other elements into another crystal's structure, and relaxing or resizing it with learned potentials"}, "values": {"electron_mass_mₑ": 0.32, "electron_masses_by_direction_mₑ": {"along a": 0.15, "along c": 0.66, "along b": 0.85}, "electron_density_of_states_mass_mₑ": 0.42, "effective_density_of_conduction_states_at_300_K_per_cm3": 6.9e+18, "conduction_bottom_at": "zone-boundary point k = (0, 1, 0)", "distance_to_the_next_conduction_band_eV": 1.26, "hole_mass_mₑ": 0.35, "hole_masses_by_direction_mₑ": {"along c": 0.16, "along b": 0.76, "along a": 0.9}, "hole_density_of_states_mass_mₑ": 0.46, "effective_density_of_valence_states_at_300_K_per_cm3": 7.8e+18, "valence_top_at": "Γ", "distance_to_the_next_valence_band_eV": 0.3}, "ground_state": {"method": "r²SCAN+rVV10", "program": "dft", "energy_above_hull_meV_per_atom": 0, "magnetic_order": "none"}, "run_times": {"this_property": ["r²SCAN+rVV10 single point with band energies, 6 runs (10 atoms, 80 k-points): from 11 s (bands at 40 k-points) to 28 s (bands at 115 k-points) on 16 vCPUs (AMD EPYC), summing to 2.2 min.", "BoltzTraP2, band interpolation and Boltzmann transport (10 atoms, 4 bands, 569 irreducible k-points): 13 s on 4 vCPUs (AMD EPYC).", "Together these used 37 vCPU-minutes."]}}